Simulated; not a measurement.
{"formula": "Y3Mg2Ni2", "space_group": "Cmmm", "property": "altermagnetism and spin splitting", "method": {"name": "r²SCAN", "program": "dft", "known_error": "Its classing of a given order agreed with a second analysis for all 137 antiferromagnets in our tests, so it is as sure as the calculated order and structure."}, "caution": "The crystal's structure or ground state is in some doubt; see the notes after the results.", "values": {"is_altermagnet": false, "largest_spin_moment_within_a_sphere_μB": 0.17}, "structure": {"cell": {"a": 3.856, "b": 22.291, "c": 3.727}, "sites": [["Y", "2a", 0, 0, 0], ["Y", "4i", 0, 0.1785, 0], ["Mg", "4j", 0, 0.4109, 0.5], ["Ni", "4j", 0, 0.2807, 0.5]], "relaxed_in": "r²SCAN", "starting_structure": "a guess, made by putting other elements into another crystal's structure, and relaxing or resizing it with learned potentials"}, "ground_state": {"method": "r²SCAN", "program": "dft", "energy_above_hull_meV_per_atom": 1, "magnetic_order": "antiferromagnetic", "kind_of_order_is_decided_in_this_method": false}, "notes_on_the_results": {"notes": ["In the calculated order, spins are parallel out to 11.18 Å, and opposed in all of the Y1–Y1 pairs at 11.31 Å and in none at 11.57 Å. An element's sites are numbered as they come in the structure. The real crystal's pattern can be another.", "It isn't an altermagnet, since a translation takes one spin's atoms to the other's, which makes the two spins' bands the same at every k-point. None of the orders that were searched is one.", "The remaining notes are on the crystal's structure and ground state.", "The magnetic order is undecided, since the lowest states are too close to rank with confidence. DFT often gives a metal weak moments that the real one lacks, so this one's may not be real."]}}